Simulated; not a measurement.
{"property": "local vibrational modes of a defect", "host": "rock-salt MgO", "formula": "MgO", "defect": "B on a site of Mg paired with N on a site of O", "symbol": "B_Mg–N_O", "charge": "0", "space_group_of_the_host": "Fm-3m", "series": ["Local modes of B on a site of Mg paired with another defect, in rock-salt MgO", "Local modes of B_Mg–N_O in rock-salt MgO, by charge", "Local modes of B_Mg–N_O(0) across hosts"], "method": "Every value is calculated by DFT, and not measured, in the plane-wave PAW program VASP 6.6.1, and is in the meta-GGA r²SCAN unless it's under another method's name. The cell has 78 sites, on the lattice of r²SCAN in our DFT code, with one mean-value k-point, a cutoff of 500 eV and the PAW files B_GW, Mg, N_GW_new and O_GW_new. Each run began with a rough one in PBEsol. The form and spin that it starts from were the lowest at this charge in HSE06, in a search of many sites, shapes and spins in our DFT code, on an earlier build, in which this charge is stable for some Fermi levels. That leaves out states whose carrier spreads into the host's bands. Such a search misses a lower form in about 4% of cases. r²SCAN relaxed that start, and moved each light atom (N#2 and B#1) by ±0.02 Å along three axes. The other force constants began as the perfect supercell's in r²SCAN, with guessed springs for new bonds. Those that a local mode needs were then calculated, by further moves along it, until at least 95% of it lay along calculated moves. That analysis is by our own code. To compare methods, the screened hybrid HSE06 and the GGAs PBEsol and RPBE were each set to relax the defect in that cell, and to move it there along the highest of those modes, up to three (only the highest of a degenerate set), allowing for a small change in their shape. All keep that one lattice. Each method's own would change its values. There is no dispersion term, spin–orbit coupling, temperature or zero-point expansion of the lattice.", "lab_check": "For modes of heavier atoms, r²SCAN passed a check against 45 measured lines in semiconductors, with none in an oxide. It found no mode for one. Its harmonic values of the rest were 2.0% off on average and 9% at worst, and its changes between defects in one host were 8% off, with the right sign in 269 of the 270 that were over 3%. HSE06 was about 2% off, and PBEsol and RPBE 3 to 4% too low. Over both H and heavier atoms, 45 isotope shifts were 4.6% off. Most of the measured lines were read in abstracts, reviews and tables, and no mode in a gap of the host's bands was among them.", "known_error": "In 95 defects in oxides, nitrides and other crystals with wide gaps, a cell of about twice this size changed local modes by 0.5% on average and 2.6% at most, but for one that relaxed otherwise. A 2×2×2 k-mesh changed those of about 120 defects by 0.2% on average and 3% at most. Harder PAW files at 950 eV changed 115 defects' modes by 0.5% on average and 7% at most. Moving every atom changed three defects' by at most 0.2%. A mode near a band's edge can count as local in one cell and not in another, and one can be missed if it's weakly localised, above all in a gap, or if it lies mostly on a displaced neighbour. Under 1,000 cm⁻¹ HSE06's values, which come from its forces, are now and then rough. ", "definitions": "A local mode here lies outside the perfect crystal's phonon bands (over 1% above their top, or in a gap and 2.5% clear of them), and has at least 30% of its kinetic energy on the light atoms and their neighbours. The defect's other atoms may have modes of their own, which are given apart, and only where they were calculated and lie over 2% above the bands. The point group is that of the atoms within about 3 Å of the defect, to 0.05 Å. Modes that it makes degenerate are given as one, at their mean, since the cell's shape and its k-points can split them, and can lower the point group too. Wavenumbers are harmonic unless they're called anharmonic, and are for each element's commonest isotope. Whether a mode shows in infrared absorption or Raman scattering isn't calculated. A light atom's force constants and own wavenumbers are with every other atom held, along its three principal axes, and aren't lines of a spectrum. Its quartiles are those of the wavenumbers among which its kinetic energy along that axis is shared once all atoms move. Inside the host's bands these are rough, since they rest mostly on the perfect crystal's force constants, and are no sharp lines. A small v is a vacancy.", "structure_in_r²SCAN": {"shape": "One B lies 0.96 Å from a 6-fold site of Mg, with 1 N at 1.41 Å, 2 O at 1.47 Å and 3 Mg at 2.35 to 2.45 Å. One N lies on a 6-fold site of O, with 1 B at 1.41 Å, 5 Mg at 2.12 to 2.28 Å and 2 O at 2.51 Å. Those two atoms are 1.41 Å apart.", "point_group": "Cs", "atoms_Å": {"B#1": "0.000 0.000 0.000", "N#2": "1.267 0.440 -0.439", "O#3": "-0.550 -1.295 -0.422", "O#4": "-0.549 0.423 1.296", "Mg#5": "1.582 -1.656 -0.536", "Mg#6": "1.580 0.533 1.664", "Mg#7": "1.394 2.594 -0.504", "Mg#8": "1.395 0.500 -2.599", "Mg#9": "3.546 0.503 -0.511", "Mg#10": "-0.634 -1.673 1.676"}, "largest_force_left_eV/Å": 0.008}, "electrons_in_r²SCAN": {"net_spin_μB": 0, "least_gap_within_one_spin_at_the_k_point_eV": 5.69, "energies_of_other_net_spins_above_it_unrelaxed_eV": {"2 μB": 5.71}}, "top_of_the_host's_phonon_bands_in_r²SCAN": "703 cm⁻¹, from the force constants of a perfect cell of 160 sites. Those lack the long-range field of the longest longitudinal optical waves, which may lie higher, or in a gap. Without that field a gap among the optical bands can also close, and a mode in it then isn't listed.", "local_modes": [{"r²SCAN_wavenumber_cm⁻¹": 1224, "degeneracy": 1, "lies": "74% above the host's phonon bands", "motion": "It's shared by B#1 and N#2.", "shares_of_its_kinetic_energy": {"B#1": 0.63, "N#2": 0.34}, "moves_for_a_longest_of_1": {"B#1": "-0.87 -0.35 0.35", "N#2": "0.57 0.23 -0.22", "O#3": "0.06 0.03 -0.02", "O#4": "0.06 0.02 -0.03"}, "changes_of_bonds_with_those_moves": {"B#1–N#2": 1.65, "N#2–Mg#5": 0.16, "N#2–Mg#6": 0.16, "N#2–Mg#7": -0.25, "N#2–Mg#8": -0.24, "N#2–Mg#9": -0.56, "N#2–O#3": 0.51, "N#2–O#4": 0.51, "B#1–O#3": -0.58, "B#1–O#4": -0.57, "B#1–Mg#5": 0.43, "B#1–Mg#6": 0.43, "B#1–Mg#10": -0.74}, "direction_of_B#1's_move": "25° from a ⟨111⟩ direction", "isotopes_in_r²SCAN": [{"change": "¹⁵N in place of ¹⁴N at N#2", "wavenumber_cm⁻¹": 1211, "shift_cm⁻¹": -13.7}, {"change": "¹⁰B in place of ¹¹B at B#1", "wavenumber_cm⁻¹": 1262, "shift_cm⁻¹": 38.0}], "by_method_cm⁻¹": {"r²SCAN": 1224, "HSE06": 1241, "PBEsol": 1212, "RPBE": 1211}, "methods'_range_as_%_of_their_mean": 2.4}, {"r²SCAN_wavenumber_cm⁻¹": 938, "degeneracy": 1, "lies": "34% above the host's phonon bands", "shares_of_its_kinetic_energy": {"B#1": 0.72, "O#3": 0.08, "O#4": 0.07, "N#2": 0.04}, "moves_for_a_longest_of_1": {"B#1": "0.00 0.71 0.71", "N#2": "0.01 -0.14 -0.14", "O#3": "-0.07 -0.22 -0.15", "O#4": "0.07 -0.15 -0.21", "Mg#5": "0.07 -0.02 0.00", "Mg#6": "-0.07 0.00 -0.02", "Mg#10": "0.00 0.05 0.05"}, "changes_of_bonds_with_those_moves": {"N#2–Mg#5": -0.12, "N#2–Mg#6": 0.12, "N#2–Mg#7": 0.14, "N#2–Mg#8": -0.14, "N#2–O#3": 0.11, "B#1–O#3": 1.09, "B#1–O#4": -1.08, "B#1–Mg#5": 0.72, "B#1–Mg#6": -0.72}, "direction_of_B#1's_move": "0° from a ⟨110⟩ direction", "isotopes_in_r²SCAN": [{"change": "¹⁵N in place of ¹⁴N at N#2", "wavenumber_cm⁻¹": 937, "shift_cm⁻¹": -1.1}, {"change": "¹⁰B in place of ¹¹B at B#1", "wavenumber_cm⁻¹": 972, "shift_cm⁻¹": 33.4}], "by_method_cm⁻¹": {"r²SCAN": 938, "HSE06": 983, "PBEsol": 938, "RPBE": 924}, "methods'_range_as_%_of_their_mean": 6.2}, {"r²SCAN_wavenumber_cm⁻¹": 817, "degeneracy": 1, "lies": "16% above the host's phonon bands", "shares_of_its_kinetic_energy": {"N#2": 0.29, "O#3": 0.27, "O#4": 0.27, "B#1": 0.1}, "moves_for_a_longest_of_1": {"B#1": "0.44 0.36 -0.37", "N#2": "0.84 0.39 -0.38", "O#3": "-0.50 -0.73 -0.18", "O#4": "-0.50 0.18 0.73", "Mg#5": "-0.02 0.09 0.02", "Mg#6": "-0.01 -0.02 -0.09", "Mg#7": "-0.03 -0.09 0.01", "Mg#8": "-0.04 -0.01 0.09", "Mg#9": "-0.07 -0.01 0.02"}, "changes_of_bonds_with_those_moves": {"B#1–N#2": 0.37, "N#2–Mg#5": 0.15, "N#2–Mg#6": 0.14, "N#2–Mg#7": -0.55, "N#2–Mg#8": -0.53, "N#2–Mg#9": -0.93, "N#2–O#3": 1.74, "N#2–O#4": 1.73, "B#1–O#3": 1.25, "B#1–O#4": 1.27, "B#1–Mg#5": -0.21, "B#1–Mg#6": -0.19, "B#1–Mg#10": 0.62}, "direction_of_N#2's_move": "22° from a ⟨111⟩ direction", "isotopes_in_r²SCAN": [{"change": "¹⁵N in place of ¹⁴N at N#2", "wavenumber_cm⁻¹": 809, "shift_cm⁻¹": -8.1}, {"change": "¹⁰B in place of ¹¹B at B#1", "wavenumber_cm⁻¹": 822, "shift_cm⁻¹": 4.3}], "by_method_cm⁻¹": {"r²SCAN": 817, "HSE06": 840, "PBEsol": 804, "RPBE": 802}, "methods'_range_as_%_of_their_mean": 4.8}, {"r²SCAN_wavenumber_cm⁻¹": 774, "degeneracy": 1, "lies": "10% above the host's phonon bands", "motion": "It's shared by B#1 and N#2.", "shares_of_its_kinetic_energy": {"B#1": 0.61, "N#2": 0.14, "O#3": 0.06, "O#4": 0.06}, "moves_for_a_longest_of_1": {"B#1": "-0.54 0.59 -0.60", "N#2": "0.13 -0.28 0.28", "O#3": "0.16 -0.12 0.16", "O#4": "0.16 -0.16 0.12", "Mg#5": "0.05 -0.04 -0.06", "Mg#6": "0.06 0.06 0.04", "Mg#10": "-0.06 -0.05 0.04"}, "changes_of_bonds_with_those_moves": {"N#2–Mg#5": -0.24, "N#2–Mg#6": -0.23, "N#2–Mg#7": 0.3, "N#2–Mg#8": 0.3, "N#2–Mg#9": -0.1, "N#2–O#3": -0.13, "N#2–O#4": -0.12, "B#1–O#3": 0.14, "B#1–O#4": 0.16, "B#1–Mg#5": 0.72, "B#1–Mg#6": 0.73, "B#1–Mg#10": 0.75}, "direction_of_B#1's_move": "2° from a ⟨111⟩ direction", "isotopes_in_r²SCAN": [{"change": "¹⁵N in place of ¹⁴N at N#2", "wavenumber_cm⁻¹": 771, "shift_cm⁻¹": -3.4}, {"change": "¹⁰B in place of ¹¹B at B#1", "wavenumber_cm⁻¹": 798, "shift_cm⁻¹": 23.5}]}], "light_atoms_in_r²SCAN": [{"atom": "N#2", "neighbours_Å": {"B#1": 1.411, "Mg#5": 2.122, "Mg#6": 2.129, "Mg#7": 2.159, "Mg#8": 2.165, "Mg#9": 2.28, "O#3": 2.512, "O#4": 2.513}, "principal_axes": [{"axis": "-0.84 -0.38 0.38", "force_constant_eV/Å²": 40.0, "own_wavenumber_cm⁻¹": 882, "quartiles_cm⁻¹": [510, 820, 1220]}, {"axis": "-0.02 0.72 0.69", "force_constant_eV/Å²": 17.9, "own_wavenumber_cm⁻¹": 590, "quartiles_cm⁻¹": [450, 640, 680]}, {"axis": "-0.54 0.57 -0.62", "force_constant_eV/Å²": 14.1, "own_wavenumber_cm⁻¹": 523, "quartiles_cm⁻¹": [410, 490, 560]}]}, {"atom": "B#1", "neighbours_Å": {"N#2": 1.411, "O#3": 1.469, "O#4": 1.47, "Mg#5": 2.353, "Mg#6": 2.356, "Mg#10": 2.452}, "principal_axes": [{"axis": "-0.87 -0.35 0.35", "force_constant_eV/Å²": 42.6, "own_wavenumber_cm⁻¹": 1025, "quartiles_cm⁻¹": [610, 1220, 1220]}, {"axis": "-0.01 0.71 0.71", "force_constant_eV/Å²": 27.7, "own_wavenumber_cm⁻¹": 827, "quartiles_cm⁻¹": [630, 940, 940]}, {"axis": "-0.50 0.61 -0.62", "force_constant_eV/Å²": 18.3, "own_wavenumber_cm⁻¹": 672, "quartiles_cm⁻¹": [520, 770, 770]}]}], "bonds_by_method_Å": {"B#1–N#2": {"r²SCAN": 1.411, "HSE06": 1.412, "PBEsol": 1.418, "RPBE": 1.418}}, "host_crystal": {"primitive_cell_Å": ["2.1019 -2.1019 0.0000", "-2.1019 0.0000 -2.1019", "2.1019 2.1019 0.0000"], "supercell_matrices": {"78 sites": [[-1, 3, 1], [1, 3, 4], [4, 3, 2]]}}, "run_times": ["r²SCAN relaxation, force constants and local modes, in VASP, in the small cell (78 atoms): 2,644 s on 16 vCPUs (Intel Xeon).", "HSE06 relaxation and displacements, in VASP, in the small cell (78 atoms): 1,303 s on 32 vCPUs (Intel Xeon).", "PBEsol relaxation and displacements, in VASP, in the small cell (78 atoms): 205 s on 16 vCPUs (Intel Xeon).", "RPBE relaxation and displacements, in VASP, in the small cell (78 atoms): 271 s on 16 vCPUs (Intel Xeon).", "r²SCAN single point at another spin, in VASP, in the small cell (78 atoms): 140 s on 16 vCPUs (Intel Xeon)."]}